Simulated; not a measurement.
{"formula": "CaHfCl6", "space_group": "P-31c", "property": "Bader charges", "method": {"name": "r²SCAN+rVV10, with Bader's analysis of the density", "program": "our DFT code", "known_error": "In our tests on over 100 crystals, our DFT code's and VASP's mean charges of an element differed by 0.01 e in the median, and by about 0.3 e at most, in perchlorates, where our DFT code's match a calculation with all the electrons."}, "notes": ["A Bader charge is not an oxidation state: in a salt it's usually smaller, and in an alloy it also counts how the atoms share the space.", "Our own script averages the atoms' charges, and gives any maximum of the density on a bond between two like atoms of a non-metal or metalloid to those atoms.", "The values leave out spin–orbit coupling.", "The remaining notes are on the crystal's structure and ground state.", "The gap of a halide in r²SCAN+rVV10 is typically 25 to 35% too narrow, by our tests."], "structure": {"cell": {"a": 6.687, "c": 11.598}, "sites": [["Ca", "2a", 0, 0, 0.25], ["Hf", "2c", "1/3", "2/3", 0.25], ["Cl", "12i", 0.0377, 0.3633, 0.1272]], "relaxed_in": "r²SCAN+rVV10", "starting_structure": "a guess, made by putting other elements into another crystal's structure, and relaxing or resizing it with learned potentials"}, "values": {"mean_charges_e": {"Ca": 1.59, "Hf": 2.5, "Cl": -0.68}, "mean_basin_volumes_Å3": {"Ca": 13.1, "Hf": 11.4, "Cl": 32.7}}, "ground_state": {"method": "r²SCAN+rVV10", "program": "our DFT code", "energy_above_hull_meV_per_atom": 0, "magnetic_order": "none"}, "run_times": {"this_property": ["Our DFT code, r²SCAN+rVV10 single point with Bader charges (16 atoms, 144 k-points): 14 s on 16 vCPUs (AMD EPYC)."]}}